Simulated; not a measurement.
{"formula": "La3Ni4Cu2", "space_group": "C2/m", "property": "orbital make-up of the electronic states", "method": {"name": "r²SCAN, with Löwdin's projections of the states", "program": "our DFT code", "known_error": "In our tests on 61 crystals, our DFT code and VASP agreed within 0.05 eV on a centre and 1 point on a share nine times in ten, but another choice of orbitals often changes a share by 10 to 60% of itself, and typically moves a centre by 0.1 eV, or by 0.3 for an early metal's d and 0.7 for a metal's p."}, "notes": ["Our DFT code projects the states on free atoms' orbitals, made orthogonal by Löwdin's method, and our own script averages over energy, so counts and shares are approximate.", "A shell's centre is the mean energy of the middle 80% of its filled states, over all its element's atoms, and its marks are the means around their 10% and 90% points. Its count includes its share of the bonds, so a formally empty shell has one too.", "Energies are from the Fermi level, and states are counted down to −12 eV, or −17 for La 5d. A shell may have gaps between its marks, so its centre is a mean and needn't be a level. Weight in a distant band can pull a mark far out, and the centre too.", "Densities of states are of both spins, and are converged to about 5%, except beside narrow peaks and in dips. Those at the Fermi level are averaged over about 0.1 eV, so beside a steep edge they take in its tail.", "The rest of the states lies in shells that aren't named, such as most elements' outer s, or in no orbital, as between the atoms. Most metals' empty p shells aren't projected on, so their neighbours' counts and shares take in part of that weight.", "The d shell of La is wide enough to take in part of the neighbours' states, so its weight in the filled states and at the Fermi level can be too high.", "The f shell of La is empty in the free atom, so its count is mixed in from other states, and its weight in the filled states and at the Fermi level depends much on the projection."], "caution": "The crystal's structure or ground state is in some doubt; see the notes after the results.", "structure": {"cell": {"a": 9.716, "b": 4.238, "c": 8.276, "beta": 100.3}, "sites": [["La", "2a", 0, 0, 0], ["La", "4i", 0.3787, 0, 0.6214], ["Ni", "4i", 0.09, 0, 0.64], ["Ni", "4i", 0.2541, 0, 0.9166], ["Cu", "4i", 0.3173, 0, 0.217]], "relaxed_in": "r²SCAN", "starting_structure": "a guess, made by putting other elements into another crystal's structure, and relaxing or resizing it with learned potentials"}, "values": {"filled_shells": {"La 5d": {"electrons_per_atom": 2.4, "centre_eV": -2.29, "lower_mark_eV": -4.5, "upper_mark_eV": -0.3}, "La 4f": {"electrons_per_atom": 0.2, "centre_eV": -1.79, "lower_mark_eV": -3.5, "upper_mark_eV": -0.3}, "Ni 3d": {"electrons_per_atom": 8.9, "centre_eV": -1.82, "lower_mark_eV": -3.1, "upper_mark_eV": -0.9}, "Cu 3d": {"electrons_per_atom": 9.7, "centre_eV": -3.13, "lower_mark_eV": -3.8, "upper_mark_eV": -1.7}}, "states_at_the_fermi_level_per_eV_per_atom": 0.75, "mean_states_per_eV_per_atom_in_ranges_from_the_fermi_level": {"−1.5 to 0 eV": 1.23, "−0.3 to 0 eV": 0.84, "0 to 0.3 eV": 0.65, "0 to 1.5 eV": 0.8}, "shares_at_the_fermi_level_percent": {"La 5d": 42, "Ni 3d": 30, "Cu 3d": 4, "La 4f": 3, "the rest": 21}, "states_at_the_fermi_level_per_eV_per_atom_of_its_element": {"La 5d": 0.94, "La 4f": 0.077, "Ni 3d": 0.5, "Cu 3d": 0.15}}, "ground_state": {"method": "r²SCAN", "program": "our DFT code", "energy_above_hull_meV_per_atom": 8, "magnetic_order": "none"}, "notes_on_the_results": {"notes": ["Within 1.5 eV of the Fermi level the density of states, per eV and atom and averaged over about 0.1 eV, is highest (2.43) at the lower end of that range. Within 1.5 eV of the Fermi level it is lowest (0.52) at −0.70 eV.", "The remaining notes are on the crystal's structure and ground state.", "Learned potentials relaxed some other structures of this formula and put them higher, and DFT didn't calculate them, so one may still be lower."]}, "run_times": {"this_property": ["Our DFT code, r²SCAN single point with density of states (9 atoms, 405 k-points, 2,312-point k-mesh for the density of states): 55 s on 16 vCPUs (AMD EPYC)."]}}